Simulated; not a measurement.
{"formula": "EuBe2(BO3)2", "space_group": "Fddd", "property": "magnetic ground state among collinear orders", "method": {"name": "r²SCAN", "program": "dft", "known_error": "On compounds whose moments are Eu's in our tests, it told rightly whether a magnet has a net moment or is an antiferromagnet in 40 of 65, gave a net moment to 25 of the 51 antiferromagnets, and gave moments to all 6 that have no magnetic order. Its competing phases and elements may have used any of our builds. Put on one zero, their energies agreed within 0.13 meV per atom in nine of ten, but about one magnetic run in fifty ended in another state."}, "notes": ["The moments are spins alone, and a site's is that within a sphere whose radius is about 0.4 of its atom's shortest bond.", "r²SCAN can make the volume of a compound of divalent Eu 5% too small.", "r²SCAN puts europium's filled 4f states too high, so the real gap may be much wider than r²SCAN's."], "caution": "Some of these results are doubtful; see the notes after them.", "values": {"magnetic_order": "ferromagnetic", "kind_of_order_is_decided_in_this_method": false, "net_moment_μB_per_formula_unit": 7.0, "magnetisation_T": 0.73, "site_moments_μB": {"Eu": 6.86}, "list_of_orders": [{"order": "parallel spins", "energy_meV_per_magnetic_atom": 0}, {"order": "spins opposed in half of the Eu–Eu pairs at 4.57 Å, none at 6.05 Å and all at 6.49 Å", "energy_meV_per_magnetic_atom": 0.2}, {"order": "spins opposed in half of the Eu–Eu pairs at 4.57 Å, none at 6.05 Å and none at 6.49 Å", "energy_meV_per_magnetic_atom": 0.3}, {"order": "spins opposed in 1/4 of the Eu–Eu pairs at 4.57 Å, all at 6.05 Å and half at 6.49 Å", "energy_meV_per_magnetic_atom": 0.3}, {"order": "spins opposed in all of the Eu–Eu pairs at 4.57 Å, none at 6.05 Å and none at 6.49 Å", "energy_meV_per_magnetic_atom": 0.5}]}, "structure": {"origin_choice": 2, "cell": {"a": 6.046, "b": 11.485, "c": 12.885}, "sites": [["Eu", "8a", 0.125, 0.125, 0.125], ["Be", "16g", 0.125, 0.125, 0.5332], ["B", "16f", 0.125, 0.4064, 0.125], ["O", "16f", 0.125, 0.5256, 0.125], ["O", "32h", 0.0902, 0.3471, 0.0345]], "relaxed_in": "r²SCAN", "starting_structure": "a guess, made by putting other elements into another crystal's structure, and relaxing or resizing it with learned potentials"}, "ground_state": {"method": "r²SCAN", "program": "dft", "energy_above_hull_meV_per_atom": 39}, "notes_on_the_results": {"notes": ["By their coarse meshes of k-points, the list's energies can be several meV off.", "The lowest orders that were compared lie within 1 meV per magnetic atom of each other, so in this method the crystal would order only below about 10 K, if at all, unless other pairs of spins couple more strongly.", "The magnetic order is undecided, since the lowest states are too close to rank with confidence. One of them has opposed spins and no net moment, and the values are for another.", "This is the lowest state found from seven collinear starts. The list's distances and energies, per Eu, are from rougher runs with fewer k-points, on the structure relaxed from parallel spins. With the full k-points, and relaxed only where that promised a gain, the best other state lies 0.2 meV per Eu higher. The gap depends on the order: in r²SCAN and on the same k-points, another state, with opposed spins and no net moment, has a gap that is 0.15 eV wider. The list leaves out further states, from +0.5 up."]}}